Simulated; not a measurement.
{"reaction": "Cu(Me-amd) + CH3OH → Cu(CH3O) + HMe-amd", "what": "Protolysis in the gas: the CH3O of CH3OH takes the place of Me-amd on Cu, and that leaves with its H.", "abbreviations": {"HMe-amd": "N,N'-dimethylacetamidine, C4H10N2", "Me-amd": "N,N'-dimethylacetamidinate, C4H9N2"}, "about": "One reaction of two uncharged molecules in the gas. The first is a precursor for atomic layer or chemical vapour deposition, a fragment of one or the product of its earlier exchanges, and the other a co-reactant, etchant, by-product or radical that it may meet. Such reactions run where doses overlap, and are only analogues of those on a surface. The reaction was listed by rule, so the same pair may react faster in another way, and its molecules may never have been made. Each is taken as a monomer, though some, such as BH3 and many of Al's, dimerise. Formulas show which atoms are joined, and no multiple bonds.", "method": {"program": "PySCF 2.15.1, in Gaussian basis sets with density fitting. Elements beyond Kr have scalar-relativistic core potentials, and lighter ones no relativity.", "search": "The learned potential OrbMol-v2 searched each molecule's shapes, conformers and spins. It sought the path from random guesses with the bonds half made, and by drawing the free molecules together, and followed each saddle down on both sides. Isomers of one complex are taken to interconvert freely.", "structures": "The lowest few forms of each molecule and the lowest path's saddles were relaxed in ωB97X-D3(BJ), in def2-TZVP with def2-SVP on C and H. So were that path's intermediates, and the reactants' complex and the deepest one where the potential binds them by over 34 kJ/mol, in one whole spin. That functional also gave the harmonic vibrations (by finite differences), the dipoles, the Mayer bond orders and the Hirshfeld charges, whose free atoms are spherical, spin-restricted Hartree–Fock ones.", "energies": "Single points on those structures in def2-TZVPD, with no counterpoise correction. ωB97M-V is the main method, and each molecule has the spin that is lowest in it. Open shells are unrestricted, and so is a singlet saddle, pair's complex or molecule with a partly filled d shell, where ωB97X-D3(BJ) finds that lower. Those states were tested for stability only in that functional, from which the others start. The d⁰ molecules of Cr, Ru and Os were tested too, unless a doubt says otherwise, but are taken as open shells only where all four functionals prefer that by 8 kJ/mol or more, since exact exchange favours it. Other singlet molecules are restricted and untested. r²SCAN has no exact exchange, and usually puts barriers too low. Spin–orbit coupling is left out, but for the levels of free O, OH and halogen atoms, which are from separate first-order PBE0 runs in our DFT code.", "CCSD(T)": "On restricted Hartree–Fock orbitals with a frozen core, in def2-TZVPP, plus MP2's change on going to def2-QZVPP. It isn't extrapolated to a complete basis. Transition metals' outer s and p shells, and the d shells of Ga to Br and In to I, are correlated in these valence bases with no counterpoise correction, which overbinds their saddles and complexes (by up to 26 kJ/mol, or 39%, in a few tests in MP2).", "thermal_terms": "Ideal gases at 1 bar, of rigid rotors with unscaled harmonic vibrations, each in one conformer. The entropy of modes under about 100 cm⁻¹ is damped by Grimme's formula. All the methods share these terms.", "rates": "Transition-state theory from the free reactants over each saddle, with Eckart's tunnelling. That is in series with their meeting, as hard spheres 5 Å across, and with the products' parting, by detailed balance with such a meeting (or for a single product, with its falling apart at kT/h). They're forward rates, in the limit of high pressure, with any complex in a steady state. An error of 10 kJ/mol changes one eightfold at 300 °C. The shared entropies' error can be tenfold too, and isn't in the spread."}, "known_errors": ["Against measurements on small molecules, ωB97M-V missed three of our five marks. Its reaction enthalpies are off by 7 kJ/mol on average (8%) in 27 cases with no transition metal, which passed, and by 20 (24%) in 14 with one, which missed. Its 16 rates of abstraction are off threefold on average, which passed. Its 12 other rates are off twentyfold, and their changes between like cases by 106%, which missed. The worst are its only two of transition metals: Ti(NMe2)4 with NH3 is ten million times too slow, for no known reason, and Fe(CO)4 with H2, which changes spin, 20,000 times too fast. Its 20 activation energies are off by 7 kJ/mol (42%), which missed. In that order CCSD(T), which lacks that Ti case, is off by 6%, 16%, elevenfold, eightfold and 21%. Four more cases have no calculated rate. Nearly all the rates are of silanes and germanes, and none is of Mo, W, Ru, Rh or Ir, nor of an exchange between centres, a silylation, an addition to an oxo or a transfer of O.", "In 47 random cases with a rate, most of them small, a separate search from other random starts gave one over ten times higher in 1 (2%), by 300,000 times, and over ten times lower in 2.", "DFT refines only the potential's lowest saddle for a stage, unless that fails. "], "molecules": {"Cu(Me-amd)": {"spin": "singlet", "reacting_bonds": ["Cu–N 2.03 Å, order 0.47; summed over that group's 2 donor atoms, 0.94"], "charges_e": ["Cu +0.38"], "dipole_D": 0.59, "symmetry_number": 1}, "CH3OH": {"spin": "singlet", "reacting_bonds": ["H–O 0.96 Å, order 0.98"], "dipole_D": 1.78, "symmetry_number": 1}, "Cu(CH3O)": {"spin": "singlet", "reacting_bonds": ["Cu–O 1.79 Å, order 0.86"], "charges_e": ["Cu +0.42"], "dipole_D": 4.35, "symmetry_number": 1}, "HMe-amd": {"spin": "singlet", "reacting_bonds": ["H–N 1.00 Å, order 0.97"], "dipole_D": 2.53, "symmetry_number": 1}}, "reaction_enthalpy_at_298_K_kJ_mol": {"ωB97M-V": 53.2, "PW6B95-D3(BJ)": 54.9, "PBE0-D3(BJ)": 53.5, "r²SCAN-D4": 47.1, "CCSD(T)": 65.7, "range": "18.6 kJ/mol, 34% of their mean size", "signs": "agree"}, "of_which_zero_point_kJ_mol": 2.2, "reaction_entropy_at_298_K_J_mol_K": 12.7, "ωB97M-V_reaction_free_energy_at_1_bar_kJ_mol": {"100 °C": 48.2, "200 °C": 46.6, "300 °C": 45.0, "400 °C": 43.3}, "paths": [{"whole_spin": "singlet", "tries": 64, "path": "The lowest found. A lower one may exist.", "stages": [{"no_barrier": "On the potential the free reactants can fall together into the products' complex with no barrier. ωB97X-D3(BJ) single points at 28 places on that approach, from +3 to -152 kJ/mol over those molecules in their lowest spins, show none over 4 kJ/mol, though one between two of them wouldn't show, and that functional and basis tend to bind more than ωB97M-V does."}], "lowest_complexes_found": [{"what": "the products' complex", "enthalpy_over_the_free_reactants_at_298_K_kJ_mol": {"ωB97M-V": -134.4, "PW6B95-D3(BJ)": -131.7, "PBE0-D3(BJ)": -139.9, "r²SCAN-D4": -166.4, "range": "34.7 kJ/mol, 24% of their mean size", "signs": "agree"}, "entropy_at_298_K_J_mol_K": -162.4, "parting": ["Cu–N 1.90 Å, order 0.61", "H–O 5.49 Å, order 0.00"], "forming": ["Cu–O 1.80 Å, order 0.84", "H–N 1.00 Å, order 0.98"], "charge_on_the_first_reactants_atoms_e": 0.37}]}], "rates": {"no_saddle": "The methods enter only by the reaction's free energy, so their agreement says nothing of the rate's error.", "°C": [100, 200, 300, 400], "log10_rate_constant_cm3_per_molecule_and_s": {"ωB97M-V": [-16.2, -14.6, -13.5, -12.7], "PW6B95-D3(BJ)": [-16.5, -14.8, -13.6, -12.8], "PBE0-D3(BJ)": [-16.3, -14.6, -13.5, -12.7], "r²SCAN-D4": [-15.4, -13.9, -12.9, -12.2], "CCSD(T)": [-18.0, -16.0, -14.6, -13.7], "range": [2.6, 2.1, 1.7, 1.5]}, "ωB97M-V_log10_chance_per_collision": [-6.9, -5.3, -4.2, -3.5], "ωB97M-V_limited_at_300_°C_by": "the products' parting, so this is only a ceiling, and the need to line up can make the real rate far lower"}, "doubts": ["Some of these results are doubtful; see the notes after them."], "notes_on_the_results": {"doubts": ["At 100 °C and 1 bar a complex's free energy in ωB97M-V is 73 kJ/mol under both the free reactants' and the products'. So once collisions have cooled it the pair can be held there, and the products may come far more slowly than this rate, which counts only free reactants."]}, "run_times": ["search over shapes, conformers and spins, with the learned potential OrbMol-v2, 4 runs (6 to 16 atoms): 12 to 63 s each on 4 vCPUs (AMD EPYC).", "ωB97X-D3(BJ) relaxations and vibrations, and single points in four functionals, in PySCF, 2 runs (16 atoms): 518 to 1,085 s each on 8 vCPUs (AMD EPYC, Intel Xeon).", "ωB97X-D3(BJ) relaxations and vibrations, and single points in four functionals, in PySCF (6 atoms): 31 s on 4 vCPUs (AMD EPYC).", "ωB97X-D3(BJ) relaxations and vibrations, and single points in four functionals, in PySCF (6 atoms): 205 s on 16 vCPUs (AMD EPYC).", "search for a reaction's path, with the learned potential OrbMol-v2 (22 atoms): 783 s on 16 vCPUs (AMD EPYC).", "ωB97X-D3(BJ) single points along a path, in PySCF (22 atoms): 785 s on 8 vCPUs (AMD EPYC).", "ωB97X-D3(BJ) relaxation of a complex, its vibrations, and single points in four functionals, in PySCF, 2 runs (22 atoms): 2,250 to 3,002 s each on 8 vCPUs (AMD EPYC, Intel Xeon).", "CCSD(T) in a triple-zeta basis, and MP2 in that and a quadruple-zeta one, in PySCF (16 atoms): 3,527 s on 32 vCPUs (Intel Xeon).", "CCSD(T) in a triple-zeta basis, and MP2 in that and a quadruple-zeta one, in PySCF (6 atoms): 21 s on 4 vCPUs (AMD EPYC).", "CCSD(T) in a triple-zeta basis, and MP2 in that and a quadruple-zeta one, in PySCF (6 atoms): 180 s on 8 vCPUs (Intel Xeon).", "CCSD(T) in a triple-zeta basis, and MP2 in that and a quadruple-zeta one, in PySCF (16 atoms): 1,722 s on 16 vCPUs (AMD EPYC)."]}